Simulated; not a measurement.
{"formula": "LuRu3O9", "space_group": "P2_1/m", "property": "infrared spectrum", "method": {"name": "r²SCAN, from the harmonic vibrations at Γ and the Born charges, with those charges from Berry phases, and with the electronic permittivity in PBEsol+U (U = 3.5 eV on Ru)", "program": "dft", "known_error": "In our tests of r²SCAN on 200 measured infrared and Raman lines of 41 crystals, half of the frequencies were within 1.6% and nine in ten within 7%, soft ones worst, but no intensity was compared with a measurement; none of those tests was on a magnet."}, "notes": ["By symmetry, the optical modes are 20Ag + 16Bg, seen in Raman spectra alone; and 18Au + 21Bu, seen in infrared spectra alone.", "Only a few kinds of bond are examined in naming a mode's motion, so it may also stretch others.", "The lines are at their harmonic, transverse frequencies, and a negative one is imaginary. Stability away from Γ wasn't calculated. Intensities are areas, averaged over directions and for a mole of the formula as it's written. A relative one has the largest as 100, and is null where symmetry forbids the line. Brackets give the direction of the field that is absorbed. Only the main shares of the kinetic energy are given.", "The remaining notes are on the crystal's structure and ground state.", "r²SCAN can choose the wrong magnetic order, or give one to a crystal that really has none."], "caution": "Some of these results are doubtful; see the notes after them.", "structure": {"cell": {"a": 5.101, "b": 7.23, "c": 7.981, "beta": 94.18}, "sites": [["Lu", "2e", 0.0343, 0.25, 0.4319], ["Ru", "2a", 0, 0, 0], ["Ru", "4f", 0.4633, 0.0045, 0.6939], ["O", "2e", 0.11, 0.25, 0.9848], ["O", "2e", 0.3237, 0.25, 0.6601], ["O", "2e", 0.4065, 0.25, 0.305], ["O", "4f", 0.1467, 0.5676, 0.7864], ["O", "4f", 0.2552, 0.5437, 0.4694], ["O", "4f", 0.3222, 0.5603, 0.1203]], "relaxed_in": "r²SCAN", "starting_structure": "a guess, made by putting other elements into another crystal's structure, and relaxing or resizing it with learned potentials"}, "values": {"infrared_active_lines": 39, "strongest_line_cm-1": null, "as_calculated_for_the_unstable_structure": {"strongest_line_cm-1": null, "its_intensity_km_per_mol": null, "total_intensity_km_per_mol": 40374, "highest_polar_longitudinal_frequency_cm-1": 762, "lines": [{"frequency_cm-1": -107, "symmetry": "Au (∥ b)", "relative_intensity": 100, "raman_active": false, "kinetic_energy": "Ru 74%, O 25%", "motion": "stretches Ru–O"}, {"frequency_cm-1": 100, "symmetry": "Au (∥ b)", "relative_intensity": 1, "raman_active": false, "kinetic_energy": "Ru 73%, O 22%"}, {"frequency_cm-1": 101, "symmetry": "Ag", "relative_intensity": null, "raman_active": true, "kinetic_energy": "Lu 91%"}, {"frequency_cm-1": 125, "symmetry": "Au (∥ b)", "relative_intensity": 1, "raman_active": false, "kinetic_energy": "Ru 74%, O 23%"}, {"frequency_cm-1": 127, "symmetry": "Ag", "relative_intensity": null, "raman_active": true, "kinetic_energy": "Lu 91%"}, {"frequency_cm-1": 128, "symmetry": "Bg", "relative_intensity": null, "raman_active": true, "kinetic_energy": "Ru 62%, Lu 25%"}, {"frequency_cm-1": 132, "symmetry": "Au (∥ b)", "relative_intensity": 9, "raman_active": false, "kinetic_energy": "Lu 56%, O 22%, Ru 22%"}, {"frequency_cm-1": 133, "symmetry": "Bu (⊥ b)", "relative_intensity": 0, "raman_active": false, "kinetic_energy": "Lu 67%, Ru 27%"}, {"frequency_cm-1": 147, "symmetry": "Bg", "relative_intensity": null, "raman_active": true, "kinetic_energy": "Lu 69%, Ru 29%"}, {"frequency_cm-1": 148, "symmetry": "Bu (⊥ b)", "relative_intensity": 0, "raman_active": false, "kinetic_energy": "Lu 58%, Ru 28%"}, {"frequency_cm-1": 165, "symmetry": "Au (∥ b)", "relative_intensity": 29, "raman_active": false, "kinetic_energy": "Ru 60%, O 36%"}, {"frequency_cm-1": 184, "symmetry": "Ag", "relative_intensity": null, "raman_active": true, "kinetic_energy": "Ru 47%, O 44%"}, {"frequency_cm-1": 191, "symmetry": "Bu (⊥ b)", "relative_intensity": 11, "raman_active": false, "kinetic_energy": "O 56%, Ru 42%"}, {"frequency_cm-1": 210, "symmetry": "Bg", "relative_intensity": null, "raman_active": true, "kinetic_energy": "Ru 61%, O 39%"}, {"frequency_cm-1": 219, "symmetry": "Bu (⊥ b)", "relative_intensity": 1, "raman_active": false, "kinetic_energy": "Ru 48%, O 47%"}, {"frequency_cm-1": 227, "symmetry": "Ag", "relative_intensity": null, "raman_active": true, "kinetic_energy": "Ru 50%, O 49%"}, {"frequency_cm-1": 230, "symmetry": "Bu (⊥ b)", "relative_intensity": 3, "raman_active": false, "kinetic_energy": "Ru 53%, O 47%"}, {"frequency_cm-1": 243, "symmetry": "Bg", "relative_intensity": null, "raman_active": true, "kinetic_energy": "O 50%, Ru 44%"}, {"frequency_cm-1": 243, "symmetry": "Ag", "relative_intensity": null, "raman_active": true, "kinetic_energy": "O 72%, Ru 27%"}, {"frequency_cm-1": 248, "symmetry": "Au (∥ b)", "relative_intensity": 0, "raman_active": false, "kinetic_energy": "Ru 79%, O 20%"}, {"frequency_cm-1": 261, "symmetry": "Au (∥ b)", "relative_intensity": 2, "raman_active": false, "kinetic_energy": "Ru 67%, O 33%"}, {"frequency_cm-1": 265, "symmetry": "Ag", "relative_intensity": null, "raman_active": true, "kinetic_energy": "O 86%"}, {"frequency_cm-1": 266, "symmetry": "Bu (⊥ b)", "relative_intensity": 6, "raman_active": false, "kinetic_energy": "Ru 57%, O 39%"}, {"frequency_cm-1": 275, "symmetry": "Bu (⊥ b)", "relative_intensity": 4, "raman_active": false, "kinetic_energy": "O 80%, Ru 19%"}, {"frequency_cm-1": 280, "symmetry": "Ag", "relative_intensity": null, "raman_active": true, "kinetic_energy": "O 68%, Ru 31%"}, {"frequency_cm-1": 282, "symmetry": "Bg", "relative_intensity": null, "raman_active": true, "kinetic_energy": "O 62%, Ru 38%"}, {"frequency_cm-1": 285, "symmetry": "Au (∥ b)", "relative_intensity": 0, "raman_active": false, "kinetic_energy": "O 89%"}, {"frequency_cm-1": 297, "symmetry": "Ag", "relative_intensity": null, "raman_active": true, "kinetic_energy": "O 89%"}, {"frequency_cm-1": 301, "symmetry": "Bu (⊥ b)", "relative_intensity": 13, "raman_active": false, "kinetic_energy": "O 78%, Ru 21%"}, {"frequency_cm-1": 301, "symmetry": "Bg", "relative_intensity": null, "raman_active": true, "kinetic_energy": "O 79%, Ru 21%"}, {"frequency_cm-1": 317, "symmetry": "Ag", "relative_intensity": null, "raman_active": true, "kinetic_energy": "O 65%, Ru 33%"}, {"frequency_cm-1": 322, "symmetry": "Bu (⊥ b)", "relative_intensity": 3, "raman_active": false, "kinetic_energy": "O 89%"}, {"frequency_cm-1": 334, "symmetry": "Au (∥ b)", "relative_intensity": 5, "raman_active": false, "kinetic_energy": "O 86%"}, {"frequency_cm-1": 346, "symmetry": "Bg", "relative_intensity": null, "raman_active": true, "kinetic_energy": "O 80%, Ru 20%"}, {"frequency_cm-1": 349, "symmetry": "Bu (⊥ b)", "relative_intensity": 5, "raman_active": false, "kinetic_energy": "Ru 51%, O 47%"}, {"frequency_cm-1": 353, "symmetry": "Ag", "relative_intensity": null, "raman_active": true, "kinetic_energy": "O 85%"}, {"frequency_cm-1": 354, "symmetry": "Au (∥ b)", "relative_intensity": 4, "raman_active": false, "kinetic_energy": "O 81%, Ru 19%"}, {"frequency_cm-1": 359, "symmetry": "Bu (⊥ b)", "relative_intensity": 4, "raman_active": false, "kinetic_energy": "O 77%, Ru 23%"}, {"frequency_cm-1": 364, "symmetry": "Bg", "relative_intensity": null, "raman_active": true, "kinetic_energy": "O 97%"}, {"frequency_cm-1": 366, "symmetry": "Ag", "relative_intensity": null, "raman_active": true, "kinetic_energy": "O 98%"}, {"frequency_cm-1": 378, "symmetry": "Bu (⊥ b)", "relative_intensity": 7, "raman_active": false, "kinetic_energy": "O 79%, Ru 21%"}, {"frequency_cm-1": 396, "symmetry": "Ag", "relative_intensity": null, "raman_active": true, "kinetic_energy": "O 82%, Ru 17%"}, {"frequency_cm-1": 397, "symmetry": "Bu (⊥ b)", "relative_intensity": 3, "raman_active": false, "kinetic_energy": "O 90%"}, {"frequency_cm-1": 399, "symmetry": "Au (∥ b)", "relative_intensity": 17, "raman_active": false, "kinetic_energy": "O 85%, Ru 15%", "motion": "stretches Ru–O"}, {"frequency_cm-1": 411, "symmetry": "Ag", "relative_intensity": null, "raman_active": true, "kinetic_energy": "O 91%"}, {"frequency_cm-1": 420, "symmetry": "Bu (⊥ b)", "relative_intensity": 8, "raman_active": false, "kinetic_energy": "O 81%, Ru 18%"}, {"frequency_cm-1": 426, "symmetry": "Bg", "relative_intensity": null, "raman_active": true, "kinetic_energy": "O 95%"}, {"frequency_cm-1": 429, "symmetry": "Bu (⊥ b)", "relative_intensity": 13, "raman_active": false, "kinetic_energy": "O 88%"}, {"frequency_cm-1": 442, "symmetry": "Au (∥ b)", "relative_intensity": 17, "raman_active": false, "kinetic_energy": "O 86%", "motion": "stretches Ru–O"}, {"frequency_cm-1": 447, "symmetry": "Ag", "relative_intensity": null, "raman_active": true, "kinetic_energy": "O 88%"}, {"frequency_cm-1": 467, "symmetry": "Au (∥ b)", "relative_intensity": 8, "raman_active": false, "kinetic_energy": "O 90%", "motion": "stretches Ru–O"}, {"frequency_cm-1": 468, "symmetry": "Bu (⊥ b)", "relative_intensity": 4, "raman_active": false, "kinetic_energy": "O 84%, Ru 16%"}, {"frequency_cm-1": 472, "symmetry": "Bg", "relative_intensity": null, "raman_active": true, "kinetic_energy": "O 94%", "motion": "stretches Ru–O"}, {"frequency_cm-1": 477, "symmetry": "Ag", "relative_intensity": null, "raman_active": true, "kinetic_energy": "O 95%"}, {"frequency_cm-1": 484, "symmetry": "Au (∥ b)", "relative_intensity": 0, "raman_active": false, "kinetic_energy": "O 90%", "motion": "stretches Ru–O"}, {"frequency_cm-1": 495, "symmetry": "Bu (⊥ b)", "relative_intensity": 4, "raman_active": false, "kinetic_energy": "O 86%"}, {"frequency_cm-1": 502, "symmetry": "Ag", "relative_intensity": null, "raman_active": true, "kinetic_energy": "O 95%"}, {"frequency_cm-1": 504, "symmetry": "Ag", "relative_intensity": null, "raman_active": true, "kinetic_energy": "O 96%"}, {"frequency_cm-1": 510, "symmetry": "Bu (⊥ b)", "relative_intensity": 15, "raman_active": false, "kinetic_energy": "O 86%", "motion": "stretches Ru–O"}, {"frequency_cm-1": 541, "symmetry": "Bg", "relative_intensity": null, "raman_active": true, "kinetic_energy": "O 99%", "motion": "stretches Ru–O"}, {"frequency_cm-1": 575, "symmetry": "Bu (⊥ b)", "relative_intensity": 6, "raman_active": false, "kinetic_energy": "O 88%"}, {"frequency_cm-1": 587, "symmetry": "Bg", "relative_intensity": null, "raman_active": true, "kinetic_energy": "O 98%", "motion": "stretches Ru–O"}, {"frequency_cm-1": 589, "symmetry": "Au (∥ b)", "relative_intensity": 31, "raman_active": false, "kinetic_energy": "O 98%", "motion": "stretches Ru–O"}, {"frequency_cm-1": 605, "symmetry": "Au (∥ b)", "relative_intensity": 2, "raman_active": false, "kinetic_energy": "O 98%", "motion": "stretches Ru–O"}, {"frequency_cm-1": 607, "symmetry": "Ag", "relative_intensity": null, "raman_active": true, "kinetic_energy": "O 98%", "motion": "stretches Ru–O"}, {"frequency_cm-1": 636, "symmetry": "Bg", "relative_intensity": null, "raman_active": true, "kinetic_energy": "O 98%", "motion": "stretches Ru–O"}, {"frequency_cm-1": 641, "symmetry": "Bu (⊥ b)", "relative_intensity": 24, "raman_active": false, "kinetic_energy": "O 96%", "motion": "stretches Ru–O"}, {"frequency_cm-1": 670, "symmetry": "Ag", "relative_intensity": null, "raman_active": true, "kinetic_energy": "O 96%", "motion": "stretches Ru–O"}, {"frequency_cm-1": 685, "symmetry": "Bg", "relative_intensity": null, "raman_active": true, "kinetic_energy": "O 97%", "motion": "stretches Ru–O"}, {"frequency_cm-1": 689, "symmetry": "Au (∥ b)", "relative_intensity": 0, "raman_active": false, "kinetic_energy": "O 94%", "motion": "stretches Ru–O"}, {"frequency_cm-1": 727, "symmetry": "Bu (⊥ b)", "relative_intensity": 16, "raman_active": false, "kinetic_energy": "O 96%", "motion": "stretches Ru–O"}, {"frequency_cm-1": 731, "symmetry": "Bg", "relative_intensity": null, "raman_active": true, "kinetic_energy": "O 99%", "motion": "stretches Ru–O"}, {"frequency_cm-1": 748, "symmetry": "Au (∥ b)", "relative_intensity": 0, "raman_active": false, "kinetic_energy": "O 99%", "motion": "stretches Ru–O"}, {"frequency_cm-1": 791, "symmetry": "Ag", "relative_intensity": null, "raman_active": true, "kinetic_energy": "O 95%", "motion": "stretches Ru–O"}, {"frequency_cm-1": 798, "symmetry": "Bg", "relative_intensity": null, "raman_active": true, "kinetic_energy": "O 97%", "motion": "stretches Ru–O"}]}}, "ground_state": {"method": "r²SCAN", "program": "dft", "energy_above_hull_meV_per_atom": 0, "magnetic_order": "antiferromagnetic"}, "notes_on_the_results": {"notes": ["HSE06 gave no electronic permittivity. The response to a field didn't converge with the k-points of our usual mesh, and no finer one was run. So PBEsol stood in for HSE06, with a U of 3.5 eV on Ru. In our tests PBEsol+U's value was 8 to 34% above HSE06's in seven magnets, and 81% in one with a narrow gap, so it doesn't compare well with another crystal's in HSE06.", "The mode at 107i cm⁻¹ would give the strongest line if its frequency were real. No line or strength counts as a value, since the structure is unstable.", "The Born charges, as means over directions and each element's atoms, are 4.51 for Lu, 8.58 for Ru and −3.36 for O. A line's dipole needn't follow from the mean Born charges, since their principal values run from 3.77 to 5.89 for Lu, from 5.34 to 19.50 for Ru and from −14.18 to −0.69 for O.", "An imaginary frequency means that in r²SCAN the crystal would distort along that vibration. Moving the atoms along the vibration at 107i cm⁻¹ would lower the space group to P2_1.", "The remaining notes are on the crystal's structure and ground state.", "Without a U, the gap in r²SCAN of a compound with moments on an open d shell can be several times too narrow.", "The ground state leaves out spin–orbit coupling, which is strong on Ru, and can change or remove the moments, and with them the order and any gap."]}, "run_times": {"this_property": ["r²SCAN finite-difference Γ-point phonons with their ground state (52 atoms, 72 k-points, spin-polarised): 60 min on 16 vCPUs (AMD EPYC).", "r²SCAN single point with Berry-phase polarisation, 44 runs (52 atoms, 120 k-points, spin-polarised): 68 s to 5.3 min each on 16 vCPUs (AMD EPYC), summing to 2.9 h.", "HSE06 single point (52 atoms, 12 k-points, spin-polarised): 87 s on 16 vCPUs (AMD EPYC).", "HSE06 DFPT permittivity and Born charges with their ground state (52 atoms, 12 k-points, spin-polarised): 2.7 h on 32 vCPUs (AMD EPYC).", "PBEsol+U single point (52 atoms, 20 k-points, spin-polarised): 16 s on 16 vCPUs (AMD EPYC).", "PBEsol+U single point (52 atoms, 72 k-points, spin-polarised): 27 s on 16 vCPUs (AMD EPYC).", "PBEsol+U single point with band energies, 3 runs (52 atoms, 72 k-points, spin-polarised): from 58 s (bands at 34 k-points) to 90 s (bands at 93 k-points) on 16 vCPUs (AMD EPYC), summing to 3.5 min.", "PBEsol+U DFPT permittivity and Born charges with their ground state (52 atoms, 72 k-points, further k-points of its own for the field's response, spin-polarised): 8.6 min on 16 vCPUs (AMD EPYC).", "Together these used 153 vCPU-hours."]}}